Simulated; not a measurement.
{"material": "amorphous As₁₃Si₉S₅₅.₄Te₂₂.₆", "family": "chalcogenide glasses", "design": {"Ge": 0, "As": 13, "Sb": 0, "Si": 9, "Ga": 0, "chalcogens": {"S": 71, "Te": 29}}, "nominal_atomic_percent": {"As": 13, "Si": 9, "S": 55.38, "Te": 22.62}, "method": "One small cell of this glass, which a learned potential quenched from the melt. r²SCAN-D3 in the DFT code relaxed the atoms without spin, in a cell whose volume the potential had set, and HSE06 was run on the result. A gap lies between a cell's highest filled and lowest empty levels at Γ. The gap without tail states leaves about four orbitals per hundred atoms out of each band. The formation energy is from the elements' crystals, with no correction. The quench is many orders of magnitude faster than any real melt's, and the glass has no hydrogen or pores, so a deposited film may be denser or lighter. This composition may crystallise or unmix when it is really melted. In tests r²SCAN-D3 lowered the potential's resting cells by 20 to 75 meV/atom, so the potential's structures are approximate.", "check_against_measurements": "None of these values has been checked against measurements.", "atoms_in_the_cell": {"As": 10, "S": 42, "Si": 7, "Te": 17}, "shows_crystalline_order": false, "formation_energy_ev_per_atom": -0.146, "r2scan_gap_ev": 0.596, "r2scan_gap_without_tail_states_ev": 1.424, "hse06_gap_ev": 0.871, "hse06_gap_without_tail_states_ev": 1.857, "relaxation": {"converged": true, "steps": 26, "energy_change_ev": -2.861, "largest_force_left_ev_per_angstrom": 0.061}, "structure_from_the_learned_potential": {"cubic_cell_side_angstrom": 13.142, "positions_angstrom": {"As": [[7.418, 3.445, 7.588], [8.444, 12.029, 11.095], [5.564, 8.416, 9.285], [4.413, 0.932, 2.021], [3.333, 1.561, 5.398], [6.289, 8.835, 0.736], [7.25, 11.252, 4.585], [1.539, 6.635, 7.522], [8.195, 6.563, 10.227], [5.773, 5.927, 12.244]], "S": [[9.3, 3.582, 8.866], [2.459, 6.967, 9.593], [7.972, 6.401, 12.508], [4.051, 3.18, 1.818], [10.001, 0.258, 8.039], [8.232, 2.492, 5.69], [0.465, 12.694, 7.916], [6.083, 7.74, 7.155], [13.012, 5.286, 8.242], [2.955, 4.969, 6.835], [4.598, 2.628, 11.47], [11.402, 4.496, 11.176], [2.629, 5.292, 12.937], [9.165, 1.039, 11.285], [6.759, 1.546, 8.678], [11.744, 12.297, 4.783], [2.18, 2.338, 8.947], [2.136, 6.53, 3.599], [3.065, 12.681, 10.304], [3.763, 13.021, 6.867], [1.651, 1.889, 12.556], [5.359, 7.516, 2.367], [7.998, 9.375, 3.478], [11.83, 3.875, 12.997], [10.043, 3.454, 0.788], [5.059, 10.544, 8.55], [6.217, 12.391, 11.31], [10.711, 7.4, 0.399], [1.613, 0.686, 4.217], [6.563, 0.853, 1.3], [8.035, 10.715, 6.661], [7.318, 5.898, 5.06], [5.166, 10.787, 1.139], [7.689, 8.77, 10.002], [9.91, 13.13, 4.545], [4.9, 8.062, 12.247], [9.966, 9.776, 3.082], [11.031, 8.234, 8.107], [5.183, 10.377, 4.996], [8.592, 11.427, 0.173], [6.108, 5.605, 10.003], [5.131, 0.975, 4.167]], "Si": [[3.243, 3.257, 13.0], [2.381, 0.289, 8.423], [2.859, 1.595, 10.826], [9.931, 1.361, 6.2], [8.802, 1.548, 9.258], [6.573, 12.136, 0.257], [6.089, 9.849, 6.837]], "Te": [[11.183, 7.885, 4.059], [13.107, 11.251, 1.977], [11.449, 10.175, 6.556], [7.982, 5.605, 2.856], [0.974, 10.443, 7.158], [1.236, 5.336, 10.86], [2.179, 11.514, 3.622], [3.098, 8.395, 2.36], [11.454, 7.486, 11.235], [11.64, 5.069, 6.109], [9.368, 7.054, 6.643], [1.077, 10.1, 12.875], [10.411, 4.276, 3.087], [12.712, 7.203, 1.76], [12.253, 2.346, 5.977], [12.067, 10.231, 11.175], [4.076, 5.825, 4.882]]}}, "structure_relaxed_by_dft": {"cubic_cell_side_angstrom": 13.142, "positions_angstrom": {"As": [[7.321, 3.204, 7.307], [8.553, 12.02, 11.207], [5.458, 8.499, 9.233], [4.571, 1.037, 2.07], [3.094, 1.618, 5.153], [6.261, 8.884, 0.612], [7.524, 10.931, 4.238], [1.136, 6.764, 7.964], [8.099, 6.676, 10.37], [5.389, 6.152, 12.076]], "S": [[9.097, 3.562, 8.71], [1.715, 7.205, 10.115], [7.596, 6.332, 12.592], [4.214, 3.283, 1.793], [9.906, 0.162, 8.072], [8.419, 2.298, 5.492], [0.403, 12.64, 8.38], [6.1, 7.746, 7.135], [12.812, 5.118, 8.425], [2.846, 5.504, 7.068], [4.6, 2.878, 11.414], [10.66, 4.291, 11.355], [2.356, 5.17, 0.03], [9.103, 1.118, 11.244], [6.683, 1.397, 8.532], [12.118, 12.183, 5.008], [1.983, 2.401, 9.056], [2.173, 6.432, 3.514], [3.427, 12.834, 10.131], [3.518, 13.134, 6.709], [1.862, 1.669, 12.636], [5.315, 7.58, 2.209], [8.352, 8.993, 3.219], [11.734, 3.179, 12.585], [10.742, 2.521, 1.045], [5.239, 10.687, 8.324], [6.303, 12.194, 11.48], [10.488, 7.266, 0.474], [1.727, 0.756, 3.613], [6.772, 0.942, 1.431], [8.173, 10.592, 6.393], [7.815, 5.735, 4.991], [5.435, 10.906, 1.417], [7.572, 8.857, 10.043], [10.24, 12.917, 4.577], [4.706, 8.403, 12.146], [10.284, 9.644, 2.885], [10.973, 8.129, 8.33], [5.409, 10.246, 4.745], [8.831, 11.633, 0.29], [5.903, 5.853, 9.877], [5.149, 1.169, 4.244]], "Si": [[3.252, 3.243, 13.046], [2.327, 0.396, 8.428], [2.976, 1.644, 10.805], [10.064, 1.18, 6.191], [8.706, 1.531, 9.212], [6.774, 12.22, 0.407], [6.194, 9.842, 6.67]], "Te": [[11.921, 8.201, 3.947], [13.012, 11.359, 1.838], [11.548, 10.226, 6.587], [8.574, 5.487, 2.824], [0.961, 10.422, 7.549], [0.662, 5.439, 11.448], [2.182, 11.456, 3.231], [2.907, 8.188, 2.105], [10.93, 7.742, 11.124], [11.849, 4.996, 6.098], [9.552, 6.799, 6.912], [0.836, 10.711, 12.396], [10.858, 4.036, 3.155], [12.506, 6.704, 1.56], [12.378, 2.25, 6.322], [11.645, 10.503, 11.101], [3.634, 7.081, 5.485]]}}, "run_times": ["a learned potential's quench at 0.5 K/ps in LAMMPS, 4 melts to a run, 4 runs (399 to 401 atoms): 5,088 to 7,345 s each on 4 vCPUs (AMD EPYC).", "a learned potential's quench of 6 small cells in LAMMPS (79 atoms): 208 s on 4 vCPUs (AMD EPYC).", "r²SCAN-D3 relaxation, 6 runs (76 to 79 atoms): 162 to 400 s each on 16 vCPUs (AMD EPYC, Intel Xeon).", "r²SCAN-D3 single point, 6 runs (76 to 79 atoms): 11 to 25 s each on 16 vCPUs (Intel Xeon).", "HSE06 single point, 6 runs (76 to 79 atoms): 26 to 75 s each on 16 vCPUs (Intel Xeon)."]}